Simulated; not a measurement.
{"material": "Pm-3m VIr₃(110) on I-42d CuInS₂(110)", "family": "metals on semiconductors and insulators", "design": {"substrate": "CuInS2", "film": "VIr3", "fit": 1}, "method": "One abrupt interface between two stoichiometric slabs in vacuum, at 0 K, with the film strained to the substrate. Indices are on the axes of each space group's standard setting. Each crystal was relaxed beforehand in r²SCAN+rVV10 in VASP. The learned potential PET-MAD ranked its faces and endings, and with D3 chose the arrangement, and but for magnetic metals and some other magnets set the film's thinning and inner displacements and each slab's far face, which DFT holds as they are. r²SCAN+rVV10 in our DFT code (PAW, 480 eV, dipole correction) relaxed up to 6 Å on each side of the interface, and the same atoms of each slab alone, for up to three pairs of endings. The values are those of the pair with the highest work of separation less the cost of its two cuts, which is the potential's less what the bare slabs gain in DFT. Band edges are those of the unstrained bulk crystals in HSE06, plus any spin–orbit shift from r²SCAN in VASP, lined up by the atoms' potentials in each slab's middle, and followed to the interface along any field there.", "check_against_measurements": {"summary": "The barriers were compared with published measurements on 249 pairs, whatever face was measured and with a pair's two barriers related by its measured gap, and were 0.45 eV off for electrons and 0.53 for holes (root mean square), with the largest misses on wide gaps. Their differences between two substrates under one metal beat predicting none, though for electrons only narrowly without the gaps of over 5 eV, but those between two metals on one substrate didn't: they were 0.44 eV off against 0.38, though 70% of those measured at 0.2 eV or more had the right sign. The works were compared with those of 62 pairs, mostly from liquid drops on ceramics or glass and then raised by 28% (the median by which the solid metals' calculated surface energies exceed their liquids' measured surface tensions), and were 0.76 J/m² too high on average, most of all on nitrides, SiC and diamond, and their differences were worse than predicting none (1.04 against 0.54 J/m²). The dipole is unchecked. Where two metals' barriers were calculated to differ by 0.65 eV or more, the measured difference was typically a third of that, so a ranking of metals is the calculation's, and may not hold in real contacts. The 25 electron barriers that were calculated at 0.6 eV or less, with 1.5 eV or more for holes, were 0.5 eV too low on average. About a fifth of the library was added after this comparison: most of its magnets, ordered alloys and semimetals, every crystal of over 24 atoms, and those with Pr, Nd or a noble gas. Eleven electron barriers with those metals, seven of them Cr's, were then 0.77 eV off, or 0.43 without Cr on BN, which was 2.2 eV too low. Three more were stopped unfinished.", "properties": {"electron barrier": {"bar": "missed, with an error in a change of substrate of 0.63 eV, against a bar of 0.40 and 1.31 for predicting no change", "least_change_taken_as_resolved": "0.65 eV"}, "hole barrier": {"bar": "missed, with an error in a change of substrate of 0.80 eV, against a bar of 0.40 and 1.71 for predicting no change", "least_change_taken_as_resolved": "0.8 eV"}}, "failed": {"a barrier's change between two metals on one substrate": "an error of 0.44 eV, against a bar of 0.40 and 0.38 for predicting no change", "work of separation": "an error in a change of 1.04 J/m², against a bar of 0.45 and 0.54 for predicting no change"}}, "known_limit": "Against measurements of liquid metals on crystals with a gap, this method's works of separation did worse than predicting no change. They are those of ideal, clean faces, and can be many times the measured ones, above all on diamond, SiC and nitrides. Our DFT code often warns that a k-mesh, which is shifted off Γ, lacks the crystal's symmetry. For 107 bulk crystals with that warning, the HSE06 gaps were within 0.1 eV of VASP's. Its effect on the slabs is untested.", "warnings": ["Nothing tests how far the two crystals would react in time, or whether this interface could be grown. Other faces, endings or oxygen contents can give very different values."], "caution": "Some of these results are doubtful; see the notes after them.", "substrate": {"formula": "CuInS2", "space_group": "I-42d", "lattice_lengths_A": [5.497, 5.497, 11.102], "face": "(110)", "cells_in_the_ending": 1, "outer_planes_before_relaxing": "CuInS₂, CuInS₂ at 2.1 Å", "on_the_relaxed_bare_face": "each element's outermost atom lies at a depth of 0.0 Å for S, 0.7 Å for In and 0.8 Å for Cu", "hse06_gap_eV": 1.19, "r2scan_rvv10_gap_without_spin_orbit_coupling_eV": 0.36, "spin_orbit_coupling_included": true, "bare_ionisation_energy_eV": 5.83, "bare_electron_affinity_eV": 4.64}, "film": {"formula": "VIr3", "space_group": "Pm-3m", "lattice_lengths_A": [3.8, 3.8, 3.8], "face": "(110)", "cells_in_the_ending": 1, "outer_planes_before_relaxing": "Ir₂, VIr at 1.3 Å, Ir₂ at 2.7 Å", "on_the_relaxed_bare_face": "each element's outermost atom lies at a depth of 0.0 Å for Ir and 1.1 Å for V", "note": "The lattice lengths are the unstrained crystal's, and the bare levels the strained film's.", "bare_work_function_eV": 4.68}, "fit": "2 cells of VIr₃(110) on 1 of CuInS₂(110), with [1-1-1] along [1-11], in 43.2 Å² and 88 atoms; the film is strained by +3.3% and +2.3% in the plane and −0.9% along its normal", "values": {"electron_barrier_eV": 0.15, "hole_barrier_eV": 1.04, "work_of_separation_J_per_m2": 2.94, "shortest_distance_across_A": 2.26, "interface_dipole_eV": -0.11}, "standard_errors": {"electron_barrier_eV": 0.2, "hole_barrier_eV": 0.2, "interface_dipole_eV": 0.2}, "definitions": {"electron_barrier_eV": "The substrate's conduction edge less the Fermi level.", "hole_barrier_eV": "The Fermi level less the substrate's valence edge.", "work_of_separation_J_per_m2": "The energy to part the interface into two relaxed slabs, with the film still strained.", "shortest_distance_across_A": "The shortest distance between an atom of the substrate and one of the film.", "interface_dipole_eV": "How far joining raises the film's levels against the substrate's, from where a common vacuum level puts them.", "standard_errors": "Rough allowances for tied endings, a field in a slab, charge in r²SCAN's bands or a semimetal's gap on the k-mesh. They aren't statistical, and leave out the method's own error."}, "search": ["the learned potential PET-MAD, with D3's dispersion, relaxed 32 placings of 2 pairs of endings, and has a work of separation of 2.85 J/m² for this one", "CuInS₂ ends, before relaxing and in one cell of its face, in CuInS₂, CuInS₂ at 2.1 Å", "VIr₃ ends, before relaxing and in one cell of its face, in Ir₂, VIr at 1.3 Å, Ir₂ at 2.7 Å"], "other_endings": ["in the same DFT with VIr₃ ending in VIr, Ir₂ at 1.3 Å, VIr at 2.7 Å, which ranks 0.40 J/m² behind: electron barrier −0.04 eV, hole barrier 1.23 eV, dipole −0.28 eV and work of separation 2.54 J/m², with a bare work function of 4.32 eV for VIr₃ and V–S nearest across (its joined cell's furthest atom, of In, moved 1.02 Å; less sure, for charge in r²SCAN's own bands, a negative barrier and the start of a reaction or of mixing)"], "bonding": "shortest distance across 2.26 Å (Ir–S, the film's atom first); contacts within 1.17 times their covalent radii and 0.7 Å of both atoms' shortest: Ir–S 9.3 per nm² at 2.26–2.31 Å, V–Cu 2.3 per nm² at 2.49 Å, Ir–Cu 9.3 per nm² at 2.65–2.73 Å, Ir–In 9.3 per nm² at 2.74–2.86 Å, V–In 2.3 per nm² at 2.79 Å", "structure": {"cell_A": [[6.777, 0.0, 0.0], [-2.318, 6.368, 0.0], [0.0, 0.0, 50.4]], "symbols": "S Cu In S S Cu In S S Cu In S S Cu In S S Cu In S S Cu In S S Cu In S S Cu In S S Cu In S S Cu In S S Cu In S S Cu In S V Ir Ir Ir V Ir Ir Ir V Ir Ir Ir V Ir Ir Ir V Ir Ir Ir V Ir Ir Ir V Ir Ir Ir V Ir Ir Ir V Ir Ir Ir V Ir Ir Ir", "substrate_atoms": 48, "positions_from_the_learned_potential_A": [[5.7, 0.84, 7.78], [-0.85, 2.98, 8.46], [1.35, 6.0, 8.39], [1.05, 3.77, 7.66], [4.34, 3.92, 9.73], [2.06, 3.31, 9.64], [0.07, 0.03, 9.81], [2.33, 0.98, 9.95], [1.14, 4.06, 11.63], [1.09, 6.37, 11.74], [5.59, 3.18, 11.74], [5.59, 0.7, 11.87], [2.19, 0.7, 13.58], [0.0, 0.0, 13.69], [2.23, 3.18, 13.69], [4.55, 4.07, 13.8], [5.7, 0.89, 15.52], [-1.16, 3.18, 15.63], [3.39, -0.0, 15.63], [1.03, 3.89, 15.75], [4.42, 3.89, 17.46], [2.23, 3.18, 17.58], [0.0, 0.0, 17.58], [2.32, 0.89, 17.69], [1.16, 4.07, 19.41], [3.39, -0.0, 19.52], [-1.16, 3.18, 19.52], [5.58, 0.7, 19.63], [2.19, 0.7, 21.35], [0.0, 0.0, 21.46], [2.23, 3.18, 21.46], [4.55, 4.07, 21.58], [5.7, 0.89, 23.3], [-1.16, 3.18, 23.41], [3.39, -0.0, 23.41], [1.03, 3.89, 23.52], [4.4, 3.9, 25.19], [2.24, 3.19, 25.34], [6.77, 0.0, 25.38], [2.3, 0.92, 25.45], [1.14, 4.1, 27.1], [3.38, 0.02, 27.22], [5.6, 3.16, 27.21], [5.58, 0.71, 27.44], [2.62, 0.8, 29.23], [6.05, 0.83, 29.75], [1.64, 3.95, 29.51], [5.13, 4.43, 29.28], [1.49, 4.02, 42.68], [-0.79, 5.61, 42.74], [1.49, 1.65, 41.7], [-0.75, 3.21, 41.7], [-0.79, 5.62, 40.25], [1.49, 4.03, 40.25], [-0.77, 3.24, 38.97], [1.52, 1.63, 38.97], [1.49, 4.02, 37.62], [-0.79, 5.62, 37.62], [1.51, 1.64, 36.29], [-0.76, 3.23, 36.29], [-0.79, 5.62, 34.92], [1.49, 4.03, 34.96], [-0.78, 3.22, 33.63], [1.52, 1.63, 33.62], [1.45, 4.03, 32.36], [-0.77, 5.61, 32.36], [1.45, 1.64, 30.99], [-0.69, 3.23, 30.99], [6.03, 0.84, 42.68], [3.76, 2.43, 42.74], [3.72, 4.83, 41.7], [3.8, 0.03, 41.7], [3.76, 2.43, 40.25], [6.03, 0.84, 40.25], [3.77, 0.05, 38.97], [3.75, 4.82, 38.97], [6.03, 0.84, 37.62], [3.76, 2.43, 37.62], [3.74, 4.82, 36.29], [3.78, 0.04, 36.29], [3.75, 2.43, 34.91], [6.04, 0.84, 34.97], [3.78, 0.06, 33.63], [3.75, 4.81, 33.63], [6.02, 0.85, 32.26], [3.76, 2.43, 32.34], [3.7, 4.87, 31.0], [3.83, 0.03, 30.98]], "relaxed_positions_A": [[5.7, 0.84, 7.78], [-0.85, 2.98, 8.46], [1.35, 6.0, 8.39], [1.05, 3.77, 7.66], [4.34, 3.92, 9.73], [2.06, 3.31, 9.64], [0.07, 0.03, 9.81], [2.33, 0.98, 9.95], [1.14, 4.06, 11.63], [1.09, 6.37, 11.74], [5.59, 3.18, 11.74], [5.59, 0.7, 11.87], [2.19, 0.7, 13.58], [0.0, 0.0, 13.69], [2.23, 3.18, 13.69], [4.55, 4.07, 13.8], [5.7, 0.89, 15.52], [-1.16, 3.18, 15.63], [3.39, 0.0, 15.63], [1.03, 3.89, 15.75], [4.42, 3.89, 17.46], [2.23, 3.18, 17.58], [0.0, 0.0, 17.58], [2.32, 0.89, 17.69], [1.16, 4.07, 19.41], [3.39, 0.0, 19.52], [-1.16, 3.18, 19.52], [5.58, 0.7, 19.63], [2.19, 0.7, 21.35], [0.0, 0.0, 21.46], [2.23, 3.18, 21.46], [4.55, 4.07, 21.58], [5.7, 0.89, 23.3], [-1.16, 3.18, 23.41], [3.39, 0.0, 23.41], [1.03, 3.89, 23.52], [4.4, 3.9, 25.19], [2.24, 3.21, 25.34], [6.78, 0.01, 25.38], [2.3, 0.93, 25.44], [1.15, 4.1, 27.13], [3.36, 0.03, 27.22], [5.6, 3.15, 27.2], [5.58, 0.7, 27.45], [2.72, 0.91, 29.24], [6.08, 0.81, 29.74], [1.59, 3.96, 29.57], [5.08, 4.39, 29.28], [1.49, 4.02, 42.71], [-0.78, 5.6, 42.77], [1.49, 1.64, 41.73], [-0.74, 3.21, 41.73], [-0.78, 5.61, 40.28], [1.49, 4.02, 40.28], [-0.77, 3.23, 38.99], [1.52, 1.62, 38.99], [1.49, 4.02, 37.65], [-0.78, 5.61, 37.65], [1.51, 1.63, 36.31], [-0.76, 3.22, 36.32], [-0.79, 5.61, 34.93], [1.5, 4.02, 34.99], [-0.76, 3.22, 33.67], [1.54, 1.62, 33.67], [1.45, 4.03, 32.35], [-0.77, 5.6, 32.41], [1.47, 1.62, 31.02], [-0.73, 3.22, 31.02], [6.04, 0.83, 42.71], [3.77, 2.42, 42.77], [3.72, 4.82, 41.73], [3.8, 0.02, 41.73], [3.77, 2.42, 40.28], [6.04, 0.83, 40.28], [3.78, 0.04, 38.99], [3.75, 4.81, 38.99], [6.04, 0.83, 37.65], [3.77, 2.42, 37.65], [3.74, 4.81, 36.31], [3.79, 0.04, 36.32], [3.76, 2.43, 34.93], [6.04, 0.83, 35.0], [3.77, 0.04, 33.68], [3.75, 4.8, 33.67], [6.02, 0.85, 32.23], [3.78, 2.43, 32.4], [3.72, 4.85, 31.05], [3.83, 0.06, 31.02]], "largest_force_eV_per_A": 0.021}, "notes_on_the_results": {"warnings": ["The Fermi level has reached r²SCAN's own conduction band, whose carriers hold it back, so the barriers are less sure. The edges are read just behind the relaxed atoms.", "The crystals have begun to react or mix, and the values include that. These atoms have lost at least half of their shortest bonds to their own crystal, and are bonded to the other: 2 S of CuInS₂ (from In to Ir), 1 Cu of CuInS₂ (from S to V) and 1 In of CuInS₂ (from S to Ir)."]}, "run_times": ["structure search with the learned potential PET-MAD and D3 (88 atoms): 207 s on 16 vCPUs (AMD EPYC).", "r²SCAN+rVV10 potentials and edges of a bulk crystal in our DFT code (8 atoms): 5 s on 16 vCPUs (AMD EPYC).", "HSE06 band edges of a bulk crystal in our DFT code (8 atoms): 9 s on 16 vCPUs (AMD EPYC).", "r²SCAN+rVV10 relaxation of a slab in our DFT code, 5 runs (40 to 88 atoms): 63 to 548 s each on 16 vCPUs (AMD EPYC).", "r²SCAN+rVV10 single point of a slab in our DFT code, 5 runs (40 to 88 atoms): 54 to 550 s each on 16 vCPUs (AMD EPYC, Intel Xeon)."]}